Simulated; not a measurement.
{"series": "Interstitials diffusing along the coincidence interface of Si-terminated NiSi2(111) with Ti-terminated TiN(111)", "what_changes": "the moving element", "about": "These values are gathered from the members' own records, and the series may have further members that aren't given here. A pair of members is compared in the methods that have both. The methods disagree on it if two put it in opposite orders, each by more than any stated margin, and it's otherwise too close to tell if one is within that margin. Signs are counted likewise. A percentage is null where the mean size is within the margin. Agreement between methods doesn't show that they're right.", "quantities": [{"quantity": "migration barrier in the easiest direction, in eV", "methods_and_checks": ["r²SCAN forms and saddles in the DFT code, from a learned potential's search, with the other methods as single points on those structures, scaled to their own lattices. They're at 0 K, with one defect in a small periodic cell. Each migration barrier counts from the lowest state in its own cell, so an interface that binds the mover can have a higher one than the crystal and still carry more. A migration barrier leaves out the cost of forming the defect. Antisites weren't sought beside a guest, while one of the host's own defects stands for any small group that was found with that atom less or more. Guests weren't tried inside the liner or cap. This sort missed its lab check, of activation energies along wires' interfaces. Differences between liners or caps were off by 0.39 eV, or 128% of their measured size. Real liners and caps are often amorphous, and ours are crystals. "], "members": [{"member": "H as an interstitial", "r²SCAN": 1.12, "PBEsol": 1.03, "RPBE": 1.01}, {"member": "B as an interstitial", "note": "For B as an interstitial, at the interface: its route along [-101] passes a form with an atom on another element's site, and such routes weren't sought systematically. For B as an interstitial, at the interface: its lowest form also has Si of the clean cell over 0.7 Å from any site, as when the guest pushes an atom aside or takes its place, or the other material flexes. Its routes don't pass that form, so its barriers assume equilibrium between the forms, and leaving it may take more.", "r²SCAN": 0.96, "PBEsol": 1.0, "RPBE": 0.86}, {"member": "C as an interstitial", "r²SCAN": 0.97, "PBEsol": 0.88, "RPBE": 0.87}, {"member": "N as an interstitial", "r²SCAN": 1.42, "PBEsol": 1.45, "RPBE": 1.29}, {"member": "O as an interstitial", "r²SCAN": 1.3, "PBEsol": 1.16, "RPBE": 1.12}, {"member": "F as an interstitial", "r²SCAN": 1.9, "PBEsol": 1.75, "RPBE": 1.64}, {"member": "the Si interstitial", "note": "In the perfect crystal its lowest form is Si on Ni and what that has displaced, which in r²SCAN is 0.61 eV under the lowest listed one with no antisite. For the Si interstitial, at the interface: its route along [-101] passes a form with an atom on another element's site, and such routes weren't sought systematically.", "r²SCAN": 1.76, "PBEsol": 1.71, "RPBE": 1.49}, {"member": "the Ni interstitial", "note": "For the Ni interstitial, at the interface: its route along [-101] passes a form with an atom on another element's site, and such routes weren't sought systematically.", "r²SCAN": 1.71, "PBEsol": 1.59, "RPBE": 1.47}], "agreement": {"margin": 0.05, "all methods": {"on_each_member's_sign": {"agree": 8, "disagree": 0}, "on_each_pair's_order": {"agree": 24, "disagree": 0, "too_close_to_tell": 4}}, "PBEsol against r²SCAN": {"on_each_member's_sign": {"agree": 8, "disagree": 0}, "on_each_pair's_order": {"agree": 24, "disagree": 0, "too_close_to_tell": 4}, "mean_difference": -0.0712, "mean_absolute_difference_as_percent_of_the_mean_size": 6.4, "mean_absolute_difference_in_changes_between_members_as_percent_of_their_mean_size": 19.2}, "RPBE against r²SCAN": {"on_each_member's_sign": {"agree": 8, "disagree": 0}, "on_each_pair's_order": {"agree": 26, "disagree": 0, "too_close_to_tell": 2}, "mean_difference": -0.174, "mean_absolute_difference_as_percent_of_the_mean_size": 12.5, "mean_absolute_difference_in_changes_between_members_as_percent_of_their_mean_size": 19.6}}}, {"quantity": "segregation energy of the lowest state, in eV (negative where it's bound)", "methods_and_checks": ["r²SCAN forms and saddles in the DFT code, from a learned potential's search, with the other methods as single points on those structures, scaled to their own lattices. They're at 0 K, with one defect in a small periodic cell. Each migration barrier counts from the lowest state in its own cell, so an interface that binds the mover can have a higher one than the crystal and still carry more. A migration barrier leaves out the cost of forming the defect. Antisites weren't sought beside a guest, while one of the host's own defects stands for any small group that was found with that atom less or more. Guests weren't tried inside the liner or cap. This sort missed its lab check, of activation energies along wires' interfaces. Differences between liners or caps were off by 0.39 eV, or 128% of their measured size. Real liners and caps are often amorphous, and ours are crystals. "], "members": [{"member": "H as an interstitial", "r²SCAN": -2.06, "PBEsol": -1.75, "RPBE": -1.82}, {"member": "B as an interstitial", "note": "For B as an interstitial, at the interface: its route along [-101] passes a form with an atom on another element's site, and such routes weren't sought systematically. For B as an interstitial, at the interface: its lowest form also has Si of the clean cell over 0.7 Å from any site, as when the guest pushes an atom aside or takes its place, or the other material flexes. Its routes don't pass that form, so its barriers assume equilibrium between the forms, and leaving it may take more. For B as an interstitial, in the perfect crystal: its lowest form also has Ni of the clean cell over 0.7 Å from any site, as when the guest pushes an atom aside or takes its place. Its routes don't pass that form, so its barriers assume equilibrium between the forms, and leaving it may take more.", "r²SCAN": -3.2, "PBEsol": -3.09, "RPBE": -2.75}, {"member": "C as an interstitial", "r²SCAN": -2.39, "PBEsol": -2.24, "RPBE": -2.16}, {"member": "N as an interstitial", "r²SCAN": -2.28, "PBEsol": -2.21, "RPBE": -2.07}, {"member": "O as an interstitial", "r²SCAN": -2.01, "PBEsol": -1.9, "RPBE": -1.77}, {"member": "F as an interstitial", "r²SCAN": -2.59, "PBEsol": -2.09, "RPBE": -2.26}, {"member": "the Si interstitial", "note": "In the perfect crystal its lowest form is Si on Ni and what that has displaced, which in r²SCAN is 0.61 eV under the lowest listed one with no antisite. For the Si interstitial, at the interface: its route along [-101] passes a form with an atom on another element's site, and such routes weren't sought systematically. For the Si interstitial, in the perfect crystal: its lowest form has an atom on another element's site, and might come apart.", "r²SCAN": -3.27, "PBEsol": -3.06, "RPBE": -2.87}, {"member": "the Ni interstitial", "note": "For the Ni interstitial, at the interface: its route along [-101] passes a form with an atom on another element's site, and such routes weren't sought systematically. For the Ni interstitial, in the perfect crystal: its route in any direction passes a form with an atom on another element's site, and such routes weren't sought systematically.", "r²SCAN": -1.77, "PBEsol": -1.71, "RPBE": -1.68}], "agreement": {"margin": 0.05, "all methods": {"on_each_member's_sign": {"agree": 8, "disagree": 0}, "on_each_pair's_order": {"agree": 22, "disagree": 2, "too_close_to_tell": 4}}, "PBEsol against r²SCAN": {"on_each_member's_sign": {"agree": 8, "disagree": 0}, "on_each_pair's_order": {"agree": 22, "disagree": 2, "too_close_to_tell": 4}, "mean_difference": 0.19, "mean_absolute_difference_as_percent_of_the_mean_size": 7.8, "mean_absolute_difference_in_changes_between_members_as_percent_of_their_mean_size": 25.5}, "RPBE against r²SCAN": {"on_each_member's_sign": {"agree": 8, "disagree": 0}, "on_each_pair's_order": {"agree": 27, "disagree": 0, "too_close_to_tell": 1}, "mean_difference": 0.274, "mean_absolute_difference_as_percent_of_the_mean_size": 11.2, "mean_absolute_difference_in_changes_between_members_as_percent_of_their_mean_size": 20.8}}}, {"quantity": "migration barrier in the easiest direction less the perfect crystal's, in eV", "methods_and_checks": ["r²SCAN forms and saddles in the DFT code, from a learned potential's search, with the other methods as single points on those structures, scaled to their own lattices. They're at 0 K, with one defect in a small periodic cell. Each migration barrier counts from the lowest state in its own cell, so an interface that binds the mover can have a higher one than the crystal and still carry more. A migration barrier leaves out the cost of forming the defect. Antisites weren't sought beside a guest, while one of the host's own defects stands for any small group that was found with that atom less or more. Guests weren't tried inside the liner or cap. This sort missed its lab check, of activation energies along wires' interfaces. Differences between liners or caps were off by 0.39 eV, or 128% of their measured size. Real liners and caps are often amorphous, and ours are crystals. "], "members": [{"member": "H as an interstitial", "r²SCAN": 0.84, "PBEsol": 0.62, "RPBE": 0.83}, {"member": "B as an interstitial", "note": "For B as an interstitial, at the interface: its route along [-101] passes a form with an atom on another element's site, and such routes weren't sought systematically. For B as an interstitial, at the interface: its lowest form also has Si of the clean cell over 0.7 Å from any site, as when the guest pushes an atom aside or takes its place, or the other material flexes. Its routes don't pass that form, so its barriers assume equilibrium between the forms, and leaving it may take more. For B as an interstitial, in the perfect crystal: its lowest form also has Ni of the clean cell over 0.7 Å from any site, as when the guest pushes an atom aside or takes its place. Its routes don't pass that form, so its barriers assume equilibrium between the forms, and leaving it may take more.", "r²SCAN": 0.81, "PBEsol": 0.84, "RPBE": 0.68}, {"member": "C as an interstitial", "r²SCAN": 0.4, "PBEsol": 0.38, "RPBE": 0.42}, {"member": "N as an interstitial", "r²SCAN": 1.0, "PBEsol": 1.1, "RPBE": 0.96}, {"member": "O as an interstitial", "r²SCAN": 0.34, "PBEsol": 0.41, "RPBE": 0.28}, {"member": "F as an interstitial", "r²SCAN": 0.93, "PBEsol": 0.59, "RPBE": 0.74}, {"member": "the Si interstitial", "note": "In the perfect crystal its lowest form is Si on Ni and what that has displaced, which in r²SCAN is 0.61 eV under the lowest listed one with no antisite. For the Si interstitial, at the interface: its route along [-101] passes a form with an atom on another element's site, and such routes weren't sought systematically. For the Si interstitial, in the perfect crystal: its lowest form has an atom on another element's site, and might come apart.", "r²SCAN": 0.62, "PBEsol": 0.76, "RPBE": 0.6}, {"member": "the Ni interstitial", "note": "For the Ni interstitial, at the interface: its route along [-101] passes a form with an atom on another element's site, and such routes weren't sought systematically. For the Ni interstitial, in the perfect crystal: its route in any direction passes a form with an atom on another element's site, and such routes weren't sought systematically.", "r²SCAN": 0.02, "PBEsol": -0.01, "RPBE": 0.07}], "agreement": {"margin": 0.05, "all methods": {"on_each_member's_sign": {"agree": 7, "disagree": 0, "too_close_to_tell": 1}, "on_each_pair's_order": {"agree": 22, "disagree": 5, "too_close_to_tell": 1}}, "PBEsol against r²SCAN": {"on_each_member's_sign": {"agree": 7, "disagree": 0, "too_close_to_tell": 1}, "on_each_pair's_order": {"agree": 22, "disagree": 3, "too_close_to_tell": 3}, "mean_difference": -0.0338, "mean_absolute_difference_as_percent_of_the_mean_size": 19.2, "mean_absolute_difference_in_changes_between_members_as_percent_of_their_mean_size": 46.9}, "RPBE against r²SCAN": {"on_each_member's_sign": {"agree": 7, "disagree": 0, "too_close_to_tell": 1}, "on_each_pair's_order": {"agree": 26, "disagree": 1, "too_close_to_tell": 1}, "mean_difference": -0.0475, "mean_absolute_difference_as_percent_of_the_mean_size": 10.5, "mean_absolute_difference_in_changes_between_members_as_percent_of_their_mean_size": 23.0}}}, {"quantity": "activation energy of that mover's dilute flux in the easiest direction less the perfect crystal's, in eV (with the segregation energy counted)", "methods_and_checks": ["r²SCAN forms and saddles in the DFT code, from a learned potential's search, with the other methods as single points on those structures, scaled to their own lattices. They're at 0 K, with one defect in a small periodic cell. Each migration barrier counts from the lowest state in its own cell, so an interface that binds the mover can have a higher one than the crystal and still carry more. A migration barrier leaves out the cost of forming the defect. Antisites weren't sought beside a guest, while one of the host's own defects stands for any small group that was found with that atom less or more. Guests weren't tried inside the liner or cap. This sort missed its lab check, of activation energies along wires' interfaces. Differences between liners or caps were off by 0.39 eV, or 128% of their measured size. Real liners and caps are often amorphous, and ours are crystals. "], "members": [{"member": "H as an interstitial", "r²SCAN": -1.22, "PBEsol": -1.12, "RPBE": -0.99}, {"member": "B as an interstitial", "note": "For B as an interstitial, at the interface: its route along [-101] passes a form with an atom on another element's site, and such routes weren't sought systematically. For B as an interstitial, at the interface: its lowest form also has Si of the clean cell over 0.7 Å from any site, as when the guest pushes an atom aside or takes its place, or the other material flexes. Its routes don't pass that form, so its barriers assume equilibrium between the forms, and leaving it may take more. For B as an interstitial, in the perfect crystal: its lowest form also has Ni of the clean cell over 0.7 Å from any site, as when the guest pushes an atom aside or takes its place. Its routes don't pass that form, so its barriers assume equilibrium between the forms, and leaving it may take more.", "r²SCAN": -2.39, "PBEsol": -2.25, "RPBE": -2.07}, {"member": "C as an interstitial", "r²SCAN": -1.99, "PBEsol": -1.86, "RPBE": -1.74}, {"member": "N as an interstitial", "r²SCAN": -1.28, "PBEsol": -1.11, "RPBE": -1.1}, {"member": "O as an interstitial", "r²SCAN": -1.67, "PBEsol": -1.48, "RPBE": -1.49}, {"member": "F as an interstitial", "r²SCAN": -1.66, "PBEsol": -1.5, "RPBE": -1.52}, {"member": "the Si interstitial", "note": "In the perfect crystal its lowest form is Si on Ni and what that has displaced, which in r²SCAN is 0.61 eV under the lowest listed one with no antisite. For the Si interstitial, at the interface: its route along [-101] passes a form with an atom on another element's site, and such routes weren't sought systematically. For the Si interstitial, in the perfect crystal: its lowest form has an atom on another element's site, and might come apart.", "r²SCAN": -2.65, "PBEsol": -2.3, "RPBE": -2.27}, {"member": "the Ni interstitial", "note": "For the Ni interstitial, at the interface: its route along [-101] passes a form with an atom on another element's site, and such routes weren't sought systematically. For the Ni interstitial, in the perfect crystal: its route in any direction passes a form with an atom on another element's site, and such routes weren't sought systematically.", "r²SCAN": -1.75, "PBEsol": -1.72, "RPBE": -1.61}], "agreement": {"margin": 0.05, "all methods": {"on_each_member's_sign": {"agree": 8, "disagree": 0}, "on_each_pair's_order": {"agree": 25, "disagree": 0, "too_close_to_tell": 3}}, "PBEsol against r²SCAN": {"on_each_member's_sign": {"agree": 8, "disagree": 0}, "on_each_pair's_order": {"agree": 25, "disagree": 0, "too_close_to_tell": 3}, "mean_difference": 0.159, "mean_absolute_difference_as_percent_of_the_mean_size": 8.7, "mean_absolute_difference_in_changes_between_members_as_percent_of_their_mean_size": 17.0}, "RPBE against r²SCAN": {"on_each_member's_sign": {"agree": 8, "disagree": 0}, "on_each_pair's_order": {"agree": 27, "disagree": 0, "too_close_to_tell": 1}, "mean_difference": 0.227, "mean_absolute_difference_as_percent_of_the_mean_size": 12.5, "mean_absolute_difference_in_changes_between_members_as_percent_of_their_mean_size": 17.1}}}]}